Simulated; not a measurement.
{"material": "Pm-3m TiRu(100) on P4/nmm BaZrN₂(001)", "family": "metals on semiconductors and insulators", "design": {"substrate": "BaZrN2", "film": "TiRu", "fit": 1}, "method": "One abrupt interface between two stoichiometric slabs in vacuum, at 0 K, with the film strained to the substrate. Indices are on the axes of each space group's standard setting. Each crystal was relaxed beforehand in r²SCAN+rVV10 in VASP. The learned potential PET-MAD ranked its faces and endings, and with D3 chose the arrangement, and but for magnetic metals and some other magnets set the film's thinning and inner displacements and each slab's far face, which DFT holds as they are. r²SCAN+rVV10 in our DFT code (PAW, 480 eV, dipole correction) relaxed up to 6 Å on each side of the interface, and the same atoms of each slab alone, for up to three pairs of endings. The values are those of the pair with the highest work of separation less the cost of its two cuts, which is the potential's less what the bare slabs gain in DFT. Band edges are those of the unstrained bulk crystals in HSE06, plus any spin–orbit shift from r²SCAN in VASP, lined up by the atoms' potentials in each slab's middle, and followed to the interface along any field there.", "check_against_measurements": {"summary": "The barriers were compared with published measurements on 249 pairs, whatever face was measured and with a pair's two barriers related by its measured gap, and were 0.45 eV off for electrons and 0.53 for holes (root mean square), with the largest misses on wide gaps. Their differences between two substrates under one metal beat predicting none, though for electrons only narrowly without the gaps of over 5 eV, but those between two metals on one substrate didn't: they were 0.44 eV off against 0.38, though 70% of those measured at 0.2 eV or more had the right sign. The works were compared with those of 62 pairs, mostly from liquid drops on ceramics or glass and then raised by 28% (the median by which the solid metals' calculated surface energies exceed their liquids' measured surface tensions), and were 0.76 J/m² too high on average, most of all on nitrides, SiC and diamond, and their differences were worse than predicting none (1.04 against 0.54 J/m²). The dipole is unchecked. Where two metals' barriers were calculated to differ by 0.65 eV or more, the measured difference was typically a third of that, so a ranking of metals is the calculation's, and may not hold in real contacts. The 25 electron barriers that were calculated at 0.6 eV or less, with 1.5 eV or more for holes, were 0.5 eV too low on average. About a fifth of the library was added after this comparison: most of its magnets, ordered alloys and semimetals, every crystal of over 24 atoms, and those with Pr, Nd or a noble gas. Eleven electron barriers with those metals, seven of them Cr's, were then 0.77 eV off, or 0.43 without Cr on BN, which was 2.2 eV too low. Three more were stopped unfinished.", "properties": {"electron barrier": {"bar": "missed, with an error in a change of substrate of 0.63 eV, against a bar of 0.40 and 1.31 for predicting no change", "least_change_taken_as_resolved": "0.65 eV"}, "hole barrier": {"bar": "missed, with an error in a change of substrate of 0.80 eV, against a bar of 0.40 and 1.71 for predicting no change", "least_change_taken_as_resolved": "0.8 eV"}}, "failed": {"a barrier's change between two metals on one substrate": "an error of 0.44 eV, against a bar of 0.40 and 0.38 for predicting no change", "work of separation": "an error in a change of 1.04 J/m², against a bar of 0.45 and 0.54 for predicting no change"}}, "known_limit": "Against measurements of liquid metals on crystals with a gap, this method's works of separation did worse than predicting no change. They are those of ideal, clean faces, and can be many times the measured ones, above all on diamond, SiC and nitrides.", "warnings": ["Nothing tests how far the two crystals would react in time, or whether this interface could be grown. Other faces, endings or oxygen contents can give very different values."], "caution": "Some of these results are doubtful; see the notes after them.", "substrate": {"formula": "BaZrN2", "space_group": "P4/nmm", "lattice_lengths_A": [4.163, 4.163, 8.362], "face": "(001)", "cells_in_the_ending": 1, "outer_planes_before_relaxing": "BaN, Zr at 2.2 Å, N₂ at 2.9 Å", "on_the_relaxed_bare_face": "each element's outermost atom lies at a depth of 0.0 Å for Ba, 0.3 Å for N and 2.2 Å for Zr", "hse06_gap_eV": 1.98, "r2scan_rvv10_gap_without_spin_orbit_coupling_eV": 1.43, "spin_orbit_coupling_included": true, "bare_ionisation_energy_eV": 2.72, "bare_electron_affinity_eV": 0.74}, "film": {"formula": "TiRu", "space_group": "Pm-3m", "lattice_lengths_A": [3.064, 3.064, 3.064], "face": "(100)", "cells_in_the_ending": 1, "outer_planes_before_relaxing": "Ti, Ru at 1.5 Å", "on_the_relaxed_bare_face": "each element's outermost atom lies at a depth of 0.0 Å for Ti and 1.5 Å for Ru", "note": "The lattice lengths are the unstrained crystal's, and the bare levels the strained film's.", "bare_work_function_eV": 4.35}, "fit": "2 cells of TiRu(100) on 1 of BaZrN₂(001), with [01-1] along [100], in 17.3 Å² and 40 atoms; the film is strained by −3.9% and −3.9% in the plane and +1.7% along its normal", "values": {"electron_barrier_eV": -0.23, "hole_barrier_eV": 2.21, "work_of_separation_J_per_m2": 1.81, "shortest_distance_across_A": 2.0, "interface_dipole_eV": 3.84}, "standard_errors": {"electron_barrier_eV": 0.23, "hole_barrier_eV": 0.23, "interface_dipole_eV": 0.23}, "definitions": {"electron_barrier_eV": "The substrate's conduction edge less the Fermi level.", "hole_barrier_eV": "The Fermi level less the substrate's valence edge.", "work_of_separation_J_per_m2": "The energy to part the interface into two relaxed slabs, with the film still strained.", "shortest_distance_across_A": "The shortest distance between an atom of the substrate and one of the film.", "interface_dipole_eV": "How far joining raises the film's levels against the substrate's, from where a common vacuum level puts them.", "standard_errors": "Rough allowances for tied endings, a field in a slab, charge in r²SCAN's bands or a semimetal's gap on the k-mesh. They aren't statistical, and leave out the method's own error."}, "search": ["the learned potential PET-MAD, with D3's dispersion, relaxed 32 placings of 2 pairs of endings, and has a work of separation of 1.73 J/m² for this one", "BaZrN₂ ends, before relaxing and in one cell of its face, in BaN, Zr at 2.2 Å, N₂ at 2.9 Å", "TiRu ends, before relaxing and in one cell of its face, in Ti, Ru at 1.5 Å"], "other_endings": ["in the same DFT with TiRu ending in Ru, Ti at 1.5 Å, which ranks 0.19 J/m² behind: electron barrier 0.16 eV, hole barrier 1.83 eV, dipole +3.14 eV and work of separation 1.64 J/m², with a bare work function of 4.03 eV for TiRu and Ru–N nearest across (its joined cell's furthest atom, of Ru, moved 0.23 Å; less sure, for charge in r²SCAN's own bands)"], "bonding": "shortest distance across 2.00 Å (Ti–N, the film's atom first); contacts within 1.17 times their covalent radii and 0.7 Å of both atoms' shortest: Ti–N 5.8 per nm² at 2.00 Å, Ti–Ba 5.8 per nm² at 2.70 Å", "structure": {"cell_A": [[4.163, 0.0, 0.0], [0.0, 4.163, 0.0], [0.0, 0.0, 50.4]], "symbols": "Ba N Zr N N Zr N Ba Ba N Zr N N Zr N Ba Ba N Zr N N Zr N Ba Ru Ti Ru Ti Ru Ti Ru Ti Ru Ti Ru Ti Ru Ti Ru Ti", "substrate_atoms": 24, "positions_from_the_learned_potential_A": [[0.01, 2.08, 7.37], [2.08, 4.16, 7.72], [2.08, 4.16, 9.69], [0.0, 4.16, 10.43], [2.08, 2.08, 10.43], [4.16, 2.08, 11.15], [0.0, 2.08, 13.14], [2.08, 0.0, 13.32], [0.0, 2.08, 15.87], [2.08, 0.0, 16.05], [2.08, 0.0, 18.04], [0.0, 0.0, 18.78], [2.08, 2.08, 18.78], [0.0, 2.08, 19.51], [0.0, 2.08, 21.5], [2.08, 0.0, 21.68], [0.0, 2.08, 24.23], [2.08, 0.0, 24.41], [2.08, 0.0, 26.39], [0.0, 0.0, 27.19], [2.08, 2.08, 27.19], [0.0, 2.08, 27.88], [0.0, 2.08, 29.94], [2.08, 4.16, 29.8], [0.01, 0.0, 43.03], [0.01, 2.08, 41.72], [0.01, 0.0, 40.07], [0.01, 2.09, 38.57], [0.01, 0.0, 37.01], [0.01, 2.08, 35.41], [0.01, 0.0, 33.9], [0.01, 2.08, 31.95], [2.09, 2.08, 43.03], [2.09, 0.0, 41.72], [2.09, 2.08, 40.07], [2.09, 0.0, 38.57], [2.09, 2.08, 37.01], [2.09, 0.0, 35.5], [2.09, 2.08, 33.9], [2.09, 0.0, 32.58]], "relaxed_positions_A": [[0.01, 2.08, 7.37], [2.08, 4.16, 7.72], [2.08, 4.16, 9.69], [0.0, 4.16, 10.43], [2.08, 2.08, 10.43], [4.16, 2.08, 11.15], [0.0, 2.08, 13.14], [2.08, 0.0, 13.32], [0.0, 2.08, 15.87], [2.08, 0.0, 16.05], [2.08, 0.0, 18.04], [0.0, 0.0, 18.78], [2.08, 2.08, 18.78], [0.0, 2.08, 19.51], [0.0, 2.08, 21.5], [2.08, 0.0, 21.68], [0.0, 2.08, 24.23], [2.08, 0.0, 24.41], [2.08, 0.0, 26.39], [0.0, 0.0, 27.14], [2.08, 2.08, 27.14], [0.0, 2.08, 27.89], [0.0, 2.08, 29.93], [2.09, 4.16, 29.87], [0.01, 0.0, 43.05], [0.01, 2.08, 41.74], [0.01, 0.0, 40.1], [0.01, 2.08, 38.6], [0.01, 0.0, 37.01], [0.01, 2.08, 35.44], [0.01, 0.0, 33.88], [0.01, 2.08, 31.93], [2.09, 2.08, 43.05], [2.09, -0.0, 41.74], [2.09, 2.08, 40.1], [2.09, 0.0, 38.6], [2.09, 2.08, 37.01], [2.09, 0.0, 35.47], [2.09, 2.08, 33.88], [2.09, 0.0, 32.57]], "largest_force_eV_per_A": 0.02}, "notes_on_the_results": {"warnings": ["The Fermi level has reached r²SCAN's own conduction band, whose carriers hold it back, so the barriers are less sure. The edges are read just behind the relaxed atoms.", "A negative barrier's size isn't reliable, since the edges were corrected after the charge had settled, and the k-mesh misses the band's extremum. It means that there is little or no barrier, and that the other is about the gap."]}, "run_times": ["structure search with the learned potential PET-MAD and D3 (40 atoms): 64 s on 16 vCPUs (AMD EPYC).", "r²SCAN+rVV10 potentials and edges of a bulk crystal in our DFT code (8 atoms): 4 s on 16 vCPUs (AMD EPYC).", "HSE06 band edges of a bulk crystal in our DFT code (8 atoms): 23 s on 16 vCPUs (AMD EPYC).", "r²SCAN+rVV10 relaxation of a slab in our DFT code, 2 runs (40 atoms): 629 to 815 s each on 16 vCPUs (Intel Xeon).", "r²SCAN+rVV10 single point of a slab in our DFT code, 2 runs (40 atoms): 559 to 876 s each on 16 vCPUs (Intel Xeon).", "r²SCAN+rVV10 relaxation of a slab in our DFT code, 3 runs (16 to 24 atoms): 46 to 56 s each on 16 vCPUs (Intel Xeon).", "r²SCAN+rVV10 single point of a slab in our DFT code, 3 runs (16 to 24 atoms): 19 to 36 s each on 16 vCPUs (Intel Xeon)."]}